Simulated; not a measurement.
{"series": "Pairs of Mg on a site of Al with a defect on a site of La in rhombohedral LaAlO3, at the charge 0", "what_changes": "the partner", "about": "These values are gathered from the members' own records, and the series may have further members that aren't given here. A pair of members is compared in the methods that have both. The methods disagree on it if two put it in opposite orders, each by more than any stated margin, and it's otherwise too close to tell if one is within that margin. Signs are counted likewise. A percentage is null where the mean size is within the margin. Agreement between methods doesn't show that they're right.", "quantities": [{"quantity": "the relaxation volume, in Å³", "methods_and_checks": ["Plane-wave PAW DFT, from supercells' stresses, with each method on its own lattice. Against measurements, and as a share of their mean size, HSE06 missed the volumes of 12 dopants in Si, Ge, GaAs and diamond by 20% on average, the pressure shifts of 16 levels in Si, Ge, GaAs and InP by 19%, and the traceless dipoles of 6 defects in Si and diamond by 26%, with every clear sign right. Most of those levels' shifts are largely the band's own. No other host was checked, and so no oxide or nitride."], "members": [{"member": "Ca on a site of La", "HSE06": 8.0, "DD-r²SCAN": 7.6, "r²SCAN": 7.5}, {"member": "Sr on a site of La", "HSE06": 12.4, "DD-r²SCAN": 11.7, "r²SCAN": 11.8}], "agreement": {"margin": 0.7, "all methods": {"on_each_member's_sign": {"agree": 2, "disagree": 0}, "on_each_pair's_order": {"agree": 1, "disagree": 0}}, "DD-r²SCAN against HSE06": {"on_each_member's_sign": {"agree": 2, "disagree": 0}, "on_each_pair's_order": {"agree": 1, "disagree": 0}, "mean_difference": -0.55, "mean_absolute_difference_as_percent_of_the_mean_size": 5.4, "mean_absolute_difference_in_changes_between_members_as_percent_of_their_mean_size": 6.8}, "r²SCAN against HSE06": {"on_each_member's_sign": {"agree": 2, "disagree": 0}, "on_each_pair's_order": {"agree": 1, "disagree": 0}, "mean_difference": -0.55, "mean_absolute_difference_as_percent_of_the_mean_size": 5.4, "mean_absolute_difference_in_changes_between_members_as_percent_of_their_mean_size": 2.3}}}]}